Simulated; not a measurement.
{"series": "Adsorption of Ti(OiPr)4 on monoclinic HfO₂(-111)", "what_changes": "how the surface is ended", "about": "These values are gathered from the members' own records, and the series may have further members that aren't given here. A pair of members is compared in the methods that have both. The methods disagree on it if two put it in opposite orders, each by more than any stated margin, and it's otherwise too close to tell if one is within that margin. Signs are counted likewise. A percentage is null where the mean size is within the margin. Agreement between methods doesn't show that they're right.", "quantities": [{"quantity": "adsorption energy, in eV", "methods_and_checks": ["Plane-wave PAW DFT, with one adsorbate in a periodic slab's cell. A learned potential proposed the poses, r²SCAN+rVV10 relaxed the best, and the other functionals took its lowest structure, which they relaxed again on metals and left as it was elsewhere, so another form may be lower in them. Each value is for the lowest structure found in which the adsorbate stays whole, counted from the clean slab and the free adsorbate, and is negative for binding. A member that reacted in every start, or in effect in its lowest structure, is missing. Reactions weren't searched for and no barrier was calculated, so a member with no remark on a lower product may be only metastable too. Members can also differ in their cell, as each one's coverage shows, and unlike surfaces in their slab's thickness and in how fully they're ended."], "members": [{"member": "bare monoclinic HfO₂(-111)", "note": "0.6 per nm²; Ti bonded to the surface's O at 1.97 Å; its class is unchecked against measurements", "r²SCAN+rVV10": -3.94, "rev-vdW-DF2": -3.22, "RPBE-D3": -2.91, "HSE06-D3": -4.07, "ωB97M-V": -4.09}, {"member": "chlorinated monoclinic HfO₂(-111), with 2.3 terminal Cl and 6.9 bridging Cl per nm²", "note": "0.6 per nm²; no bond to the surface; its class is unchecked against measurements", "r²SCAN+rVV10": -0.98, "rev-vdW-DF2": -0.85, "RPBE-D3": -0.91, "HSE06-D3": -1.18, "ωB97M-V": -1.13}, {"member": "fluorinated monoclinic HfO₂(-111), with 18.3 F per nm²", "note": "0.6 per nm²; O bonded to the surface's Hf at 2.16 Å, with 1 Hf–O and 3 Hf–F bonds of the slab opened; counted from a metastable form of the clean slab; its class is unchecked against measurements", "r²SCAN+rVV10": -2.69, "rev-vdW-DF2": -2.03, "RPBE-D3": -1.73, "HSE06-D3": -2.65, "ωB97M-V": -2.9}, {"member": "hydroxylated monoclinic HfO₂(-111), with 2.3 terminal OH and 2.3 bridging OH per nm²", "note": "0.6 per nm²; O bonded to the surface's Hf at 2.14 Å; its class is unchecked against measurements", "r²SCAN+rVV10": -3.49, "rev-vdW-DF2": -2.77, "RPBE-D3": -2.56, "HSE06-D3": -3.55, "ωB97M-V": -3.67}, {"member": "hydroxylated monoclinic HfO₂(-111), with 2.3 terminal OH, 2.3 bridging OH and 2.3 H₂O per nm²", "note": "0.6 per nm²; Ti bonded to the surface's O at 2.05 Å, hydrogen-bonded, with 1 Hf–O bond of the slab opened; its class is unchecked against measurements", "r²SCAN+rVV10": -2.59, "rev-vdW-DF2": -1.88, "RPBE-D3": -1.65, "HSE06-D3": -2.58, "ωB97M-V": -2.7}], "agreement": {"margin": 0.05, "all methods": {"on_each_member's_sign": {"agree": 5, "disagree": 0}, "on_each_pair's_order": {"agree": 10, "disagree": 0}}, "rev-vdW-DF2 against r²SCAN+rVV10": {"on_each_member's_sign": {"agree": 5, "disagree": 0}, "on_each_pair's_order": {"agree": 10, "disagree": 0}, "mean_difference": 0.588, "mean_absolute_difference_as_percent_of_the_mean_size": 21.5, "mean_absolute_difference_in_changes_between_members_as_percent_of_their_mean_size": 18.2}, "RPBE-D3 against r²SCAN+rVV10": {"on_each_member's_sign": {"agree": 5, "disagree": 0}, "on_each_pair's_order": {"agree": 10, "disagree": 0}, "mean_difference": 0.786, "mean_absolute_difference_as_percent_of_the_mean_size": 28.7, "mean_absolute_difference_in_changes_between_members_as_percent_of_their_mean_size": 28.6}, "HSE06-D3 against r²SCAN+rVV10": {"on_each_member's_sign": {"agree": 5, "disagree": 0}, "on_each_pair's_order": {"agree": 10, "disagree": 0}, "mean_difference": -0.068, "mean_absolute_difference_as_percent_of_the_mean_size": 3.2, "mean_absolute_difference_in_changes_between_members_as_percent_of_their_mean_size": 9.1}, "ωB97M-V against r²SCAN+rVV10": {"on_each_member's_sign": {"agree": 5, "disagree": 0}, "on_each_pair's_order": {"agree": 10, "disagree": 0}, "mean_difference": -0.16, "mean_absolute_difference_as_percent_of_the_mean_size": 5.8, "mean_absolute_difference_in_changes_between_members_as_percent_of_their_mean_size": 3.4}}}]}